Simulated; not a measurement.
{"material": "amorphous Ge₃₀Si₁₅Se₄₉.₅S₅.₅", "family": "chalcogenide glasses", "design": {"Ge": 30, "As": 0, "Sb": 0, "Si": 15, "Ga": 0, "chalcogens": {"Se": 90, "S": 10}}, "nominal_atomic_percent": {"Ge": 30, "Si": 15, "Se": 49.5, "S": 5.5}, "method": "One small cell of this glass, which a learned potential quenched from the melt. r²SCAN-D3 in the DFT code relaxed the atoms without spin, in a cell whose volume the potential had set, and HSE06 was run on the result. A gap lies between a cell's highest filled and lowest empty levels at Γ. The gap without tail states leaves about four orbitals per hundred atoms out of each band. The formation energy is from the elements' crystals, with no correction. The quench is many orders of magnitude faster than any real melt's, and the glass has no hydrogen or pores, so a deposited film may be denser or lighter. This composition may crystallise or unmix when it is really melted. In tests r²SCAN-D3 lowered the potential's resting cells by 20 to 75 meV/atom, so the potential's structures are approximate.", "check_against_measurements": "None of these values has been checked against measurements.", "atoms_in_the_cell": {"Ge": 24, "S": 5, "Se": 40, "Si": 12}, "shows_crystalline_order": false, "formation_energy_ev_per_atom": -0.24, "r2scan_gap_ev": 0.727, "r2scan_gap_without_tail_states_ev": 1.76, "hse06_gap_ev": 1.068, "hse06_gap_without_tail_states_ev": 2.173, "relaxation": {"converged": true, "steps": 20, "energy_change_ev": -2.198, "largest_force_left_ev_per_angstrom": 0.058}, "structure_from_the_learned_potential": {"cubic_cell_side_angstrom": 13.219, "positions_angstrom": {"Ge": [[12.687, 6.109, 0.313], [3.154, 7.149, 10.08], [12.892, 11.753, 12.789], [6.652, 1.08, 2.656], [8.228, 7.034, 7.821], [3.988, 1.637, 6.752], [7.565, 2.395, 5.959], [1.361, 8.094, 7.155], [9.341, 5.045, 13.179], [2.918, 5.035, 8.535], [0.223, 11.147, 4.523], [1.613, 1.554, 7.758], [4.495, 7.478, 0.607], [1.918, 5.77, 6.286], [0.664, 13.1, 9.608], [12.857, 2.132, 12.701], [12.989, 2.31, 6.046], [1.005, 8.015, 12.797], [12.641, 9.401, 6.211], [7.631, 3.105, 11.633], [12.856, 9.691, 2.394], [11.288, 5.607, 3.237], [12.199, 4.148, 8.793], [1.689, 6.841, 3.522]], "S": [[9.265, 12.084, 7.223], [12.827, 11.346, 8.463], [2.366, 12.427, 1.824], [5.707, 8.924, 10.932], [1.702, 8.64, 1.842]], "Se": [[8.821, 1.001, 4.176], [2.018, 2.095, 12.776], [1.733, 11.358, 11.175], [11.455, 1.978, 7.884], [8.903, 10.32, 4.341], [6.115, 3.297, 3.963], [5.244, 6.299, 6.082], [1.439, 3.348, 9.495], [2.725, 6.221, 12.408], [7.664, 6.759, 3.163], [11.79, 12.9, 4.572], [0.605, 7.877, 9.536], [10.316, 8.549, 7.449], [8.512, 1.201, 12.96], [2.654, 2.249, 3.338], [5.272, 1.746, 11.386], [11.645, 9.963, 11.605], [12.805, 4.923, 6.39], [3.413, 9.342, 7.569], [0.4, 5.003, 2.294], [5.034, 9.206, 4.091], [12.523, 1.395, 1.72], [9.025, 4.4, 5.699], [7.692, 11.896, 10.421], [8.357, 9.111, 13.033], [5.365, 0.094, 8.029], [5.01, 3.652, 7.995], [11.956, 0.461, 11.206], [6.289, 5.937, 12.887], [4.081, 5.812, 2.537], [8.759, 6.773, 10.253], [6.865, 9.394, 7.6], [8.217, 2.349, 9.353], [12.323, 7.951, 4.141], [11.783, 4.255, 12.152], [2.181, 12.32, 5.465], [9.417, 3.628, 2.08], [5.338, 12.763, 4.083], [5.719, 11.812, 0.133], [10.611, 6.999, 1.181]], "Si": [[8.867, 10.072, 6.603], [6.861, 10.423, 11.953], [3.17, 0.042, 3.644], [1.578, 1.195, 1.606], [8.031, 4.562, 3.677], [5.999, 1.92, 9.191], [5.123, 8.584, 6.271], [7.233, 7.609, 11.703], [9.66, 12.314, 5.134], [0.103, 10.102, 10.101], [6.816, 0.069, 12.009], [5.505, 6.979, 3.892]]}}, "structure_relaxed_by_dft": {"cubic_cell_side_angstrom": 13.219, "positions_angstrom": {"Ge": [[12.712, 6.049, 0.304], [3.129, 7.042, 10.116], [13.211, 11.769, 12.619], [6.7, 1.41, 3.023], [7.479, 7.482, 8.331], [4.07, 2.023, 6.817], [8.801, 2.207, 6.52], [1.396, 7.729, 6.883], [9.063, 5.081, 0.082], [2.585, 4.964, 8.712], [0.481, 10.8, 4.777], [1.632, 1.545, 7.669], [4.522, 7.311, 0.637], [2.198, 5.359, 6.23], [0.732, 12.962, 9.331], [13.005, 2.165, 12.63], [13.029, 2.051, 5.786], [1.1, 7.881, 12.715], [12.535, 9.122, 6.266], [7.858, 2.923, 12.142], [0.052, 10.209, 2.324], [11.03, 6.012, 3.242], [11.952, 4.069, 8.425], [1.324, 7.117, 3.532]], "S": [[9.471, 11.705, 6.991], [12.817, 11.227, 8.334], [2.347, 12.435, 2.005], [5.741, 8.825, 10.969], [1.742, 8.556, 1.671]], "Se": [[9.075, 0.977, 4.158], [2.128, 2.051, 12.852], [1.947, 11.278, 10.793], [11.223, 1.785, 7.522], [8.66, 10.383, 3.989], [6.155, 3.341, 4.541], [5.253, 6.492, 6.141], [1.038, 3.214, 9.454], [2.824, 5.997, 12.433], [7.566, 6.757, 3.281], [11.959, 12.525, 4.369], [0.635, 7.752, 9.425], [9.373, 7.933, 6.788], [8.704, 0.808, 13.146], [2.601, 2.238, 3.424], [5.482, 1.806, 11.629], [11.819, 9.986, 11.588], [12.988, 4.66, 6.194], [3.183, 9.31, 7.473], [0.192, 5.103, 2.447], [4.842, 9.19, 3.927], [12.48, 1.335, 1.581], [9.345, 4.536, 5.783], [7.516, 11.878, 10.404], [8.184, 9.313, 0.05], [5.654, 0.505, 7.949], [4.864, 3.88, 8.43], [12.188, 0.503, 11.06], [6.531, 5.896, 12.83], [3.985, 5.754, 2.559], [9.017, 7.266, 10.298], [6.483, 10.03, 7.304], [8.265, 2.742, 9.647], [12.127, 8.333, 3.847], [11.971, 4.212, 12.03], [2.262, 12.254, 5.644], [9.166, 3.742, 2.179], [5.355, 12.929, 4.319], [5.512, 11.835, 0.102], [10.612, 7.092, 0.953]], "Si": [[8.528, 9.927, 6.217], [6.704, 10.439, 11.979], [3.196, 0.047, 3.835], [1.559, 1.193, 1.686], [7.97, 4.587, 3.981], [6.112, 2.151, 9.39], [4.909, 8.759, 6.169], [7.42, 7.723, 11.802], [9.785, 12.148, 4.917], [0.18, 9.997, 9.977], [6.899, 13.205, 12.132], [5.375, 6.952, 3.893]]}}, "run_times": ["a learned potential's quench at 0.5 K/ps in LAMMPS, 4 melts to a run, 4 runs (400 atoms): 7,308 to 13,589 s each on 4 vCPUs (AMD EPYC).", "a learned potential's quench of 6 small cells in LAMMPS (79 atoms): 522 s on 4 vCPUs (AMD EPYC).", "r²SCAN-D3 relaxation, 6 runs (79 to 81 atoms): 134 to 366 s each on 16 vCPUs (AMD EPYC, Intel Xeon).", "r²SCAN-D3 single point, 6 runs (79 to 81 atoms): 14 to 17 s each on 16 vCPUs (AMD EPYC, Intel Xeon).", "HSE06 single point, 6 runs (79 to 81 atoms): 28 to 45 s each on 16 vCPUs (AMD EPYC, Intel Xeon)."]}